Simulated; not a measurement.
{"material": "Pnma YScO₃(001) on P4/nmm BiOI(001)", "family": "junctions of semiconductors and insulators", "design": {"substrate": "BiOI", "film": "YScO3", "fit": 1}, "method": "One abrupt interface between two stoichiometric slabs in vacuum, at 0 K, with the film strained to the substrate. Indices are on the axes of each space group's standard setting. Each crystal was relaxed beforehand in r²SCAN+rVV10 in VASP. The learned potential PET-MAD ranked its faces and endings, and with D3 chose the arrangement, and but for magnetic metals and some other magnets set the film's thinning and inner displacements and each slab's far face, which DFT holds as they are. r²SCAN+rVV10 in our DFT code (PAW, 480 eV, dipole correction) relaxed up to 6 Å on each side of the interface, and the same atoms of each slab alone, for up to three pairs of endings. The values are those of the pair with the highest work of separation less the cost of its two cuts, which is the potential's. Band edges are those of the unstrained bulk crystals in HSE06, plus any spin–orbit shift, lined up by the atoms' potentials in each slab's middle, and followed to the interface along any field there. The spin–orbit shifts of BiOI are HSE06's own, on that build. They're how far the whole zone's edges move, against the mean potential, when the coupling is turned on. The spin–orbit shifts of YScO₃ are from r²SCAN in VASP.", "check_against_measurements": {"summary": "The valence offsets were compared with published measurements on 103 pairs, whatever face was measured, and the conduction offsets on 40, many of them derived from measured gaps. They were 0.91 and 0.93 eV off (root mean square). Half of the valence offsets were within 0.38 eV, but 19 missed by over 1 eV, and the worst by 3.9 eV. Sorted afterwards, those with a face that is said to be made neutral by a partly filled plane, or with a warning of a field, did no better than predicting no change, and those with a gap of over 6 eV were about 1.2 eV off. The work and the dipole are unchecked. About a fifth of the library was added after this comparison: most of its magnets, ordered alloys and semimetals, every crystal of over 24 atoms, and those with Pr, Nd or a noble gas.", "properties": {"valence offset": {"bar": "missed, with a mean error in a change of 0.92 eV, against a bar of 0.35 and 1.76 for predicting no change", "least_change_taken_as_resolved": "0.95 eV"}, "conduction offset": {"bar": "missed, with a mean error in a change of 0.70 eV, against a bar of 0.35 and 1.42 for predicting no change", "least_change_taken_as_resolved": "0.95 eV"}}}, "warnings": ["Nothing tests how far the two crystals would react in time, or whether this interface could be grown. Other faces, endings or oxygen contents can give very different values."], "caution": "Some of these results are doubtful; see the notes after them.", "substrate": {"formula": "BiOI", "space_group": "P4/nmm", "lattice_lengths_A": [3.995, 3.995, 9.234], "face": "(001)", "cells_in_the_ending": 1, "outer_planes_before_relaxing": "I, Bi at 1.8 Å", "on_the_relaxed_bare_face": "each element's outermost atom lies at a depth of 0.0 Å for I, 1.9 Å for Bi and 3.1 Å for O", "hse06_gap_eV": 1.89, "r2scan_rvv10_gap_without_spin_orbit_coupling_eV": 1.91, "spin_orbit_coupling_included": true, "bare_ionisation_energy_eV": 6.88, "bare_electron_affinity_eV": 4.99}, "film": {"formula": "YScO3", "space_group": "Pnma", "lattice_lengths_A": [5.715, 7.888, 5.417], "face": "(001)", "cells_in_the_ending": 1, "outer_planes_before_relaxing": "O₂, O at 0.3 Å, Y₂Sc₂ at 1.0 Å, O at 1.7 Å", "on_the_relaxed_bare_face": "each element's outermost atom lies at a depth of 0.0 Å for O, 0.7 Å for Y and 0.8 Å for Sc", "note": "The lattice lengths are the unstrained crystal's, and the bare levels the strained film's.", "hse06_gap_eV": 6.29, "r2scan_rvv10_gap_without_spin_orbit_coupling_eV": 5.03, "spin_orbit_coupling_included": true, "bare_ionisation_energy_eV": 6.47, "bare_electron_affinity_eV": 0.18}, "fit": "2 cells of YScO₃(001) on 6 of BiOI(001), with [010] along [100], in 95.7 Å² and 212 atoms; the film is strained by +4.9% and +1.3% in the plane and −2.2% along its normal", "values": {"valence_offset_eV": 0.71, "conduction_offset_eV": 5.11, "work_of_separation_J_per_m2": 0.34, "shortest_distance_across_A": 3.29, "interface_dipole_eV": 0.3, "alignment": "staggered (type II), with the lower conduction edge in BiOI and the higher valence edge in YScO₃"}, "standard_errors": {}, "definitions": {"valence_offset_eV": "The film's valence edge less the substrate's.", "conduction_offset_eV": "The film's conduction edge less the substrate's.", "work_of_separation_J_per_m2": "The energy to part the interface into two relaxed slabs, with the film still strained.", "shortest_distance_across_A": "The shortest distance between an atom of the substrate and one of the film.", "interface_dipole_eV": "How far joining raises the film's levels against the substrate's, from where a common vacuum level puts them."}, "search": ["the learned potential PET-MAD, with D3's dispersion, relaxed 32 placings, and has a work of separation of 0.57 J/m² for this one", "BiOI ends, before relaxing and in one cell of its face, in I, Bi at 1.8 Å", "YScO₃ ends, before relaxing and in one cell of its face, in O₂, O at 0.3 Å, Y₂Sc₂ at 1.0 Å, O at 1.7 Å"], "other_endings": [], "bonding": "shortest distance across 3.29 Å (O–I, the film's atom first); contacts within 1.17 times their covalent radii and 0.7 Å of both atoms' shortest: Y–I 5.2 per nm² at 3.41–3.79 Å", "structure": {"cell_A": [[7.99, 0.0, 0.0], [0.0, 11.984, 0.0], [0.0, 0.0, 50.4]], "symbols": "I Bi O O Bi I I Bi O O Bi I I Bi O O Bi I I Bi O O Bi I I Bi O O Bi I I Bi O O Bi I I Bi O O Bi I I Bi O O Bi I I Bi O O Bi I I Bi O O Bi I I Bi O O Bi I I Bi O O Bi I O O O Y Sc Sc Y O O O O O O Y Sc Sc Y O O O O O O Y Sc Sc Y O O O O O O Y Sc Sc Y O O O O O O Y Sc Sc Y O O O O O O Y Sc Sc Y O O O O O O Y Sc Sc Y O O O O O O Y Sc Sc Y O O O O O O Y Sc Sc Y O O O O O O Y Sc Sc Y O O O O O O Y Sc Sc Y O O O O O O Y Sc Sc Y O O O O O O Y Sc Sc Y O O O O O O Y Sc Sc Y O O O", "substrate_atoms": 72, "positions_from_the_learned_potential_A": [[2.0, 0.0, 7.52], [7.99, 1.99, 9.38], [7.99, 11.98, 10.6], [2.0, 2.0, 10.6], [2.0, 0.0, 11.82], [0.0, 2.0, 13.66], [2.0, 0.0, 16.76], [0.0, 2.0, 18.61], [0.0, 11.97, 19.87], [2.0, 1.98, 19.84], [1.99, 0.01, 21.05], [7.99, 2.03, 22.86], [2.0, 4.0, 7.52], [7.99, 5.99, 9.38], [7.99, 3.99, 10.6], [2.0, 5.99, 10.6], [2.0, 3.99, 11.82], [0.0, 5.99, 13.66], [2.0, 3.99, 16.76], [0.0, 5.99, 18.61], [7.98, 4.0, 19.82], [1.99, 6.02, 19.85], [2.02, 3.97, 21.02], [7.97, 5.95, 22.91], [2.0, 7.99, 7.52], [7.99, 9.98, 9.38], [7.99, 7.99, 10.6], [2.0, 9.99, 10.6], [2.0, 7.99, 11.82], [0.0, 9.99, 13.66], [2.0, 7.99, 16.76], [0.0, 9.99, 18.61], [7.99, 8.0, 19.89], [2.0, 9.98, 19.87], [2.01, 7.99, 21.03], [0.04, 10.08, 23.19], [5.99, 0.0, 7.52], [3.99, 1.99, 9.38], [3.99, 11.98, 10.6], [5.99, 2.0, 10.6], [5.99, 0.0, 11.82], [3.99, 2.0, 13.66], [5.99, 0.0, 16.76], [3.99, 2.0, 18.61], [4.0, 11.97, 19.86], [5.99, 1.97, 19.84], [5.99, 0.01, 21.04], [3.99, 2.04, 22.88], [5.99, 4.0, 7.52], [3.99, 5.99, 9.38], [3.99, 3.99, 10.6], [5.99, 5.99, 10.6], [5.99, 3.99, 11.82], [3.99, 5.99, 13.66], [5.99, 3.99, 16.76], [3.99, 5.99, 18.61], [3.99, 3.99, 19.81], [5.99, 6.02, 19.85], [5.98, 3.98, 21.02], [3.97, 5.93, 22.84], [5.99, 7.99, 7.52], [3.99, 9.98, 9.38], [3.99, 7.99, 10.6], [5.99, 9.99, 10.6], [5.99, 7.99, 11.82], [3.99, 9.99, 13.66], [5.99, 7.99, 16.76], [3.99, 9.99, 18.61], [3.99, 8.0, 19.88], [6.0, 9.98, 19.88], [5.99, 7.99, 21.03], [4.04, 9.97, 23.14], [1.57, 11.1, 42.88], [5.99, 11.1, 42.87], [3.78, 9.38, 42.5], [7.78, 0.22, 42.2], [5.77, 9.23, 42.11], [1.8, 9.23, 42.11], [3.79, 11.66, 42.16], [7.78, 2.54, 41.88], [2.35, 1.18, 41.13], [5.22, 1.19, 41.13], [2.14, 10.02, 40.33], [5.41, 10.03, 40.33], [7.78, 11.59, 40.16], [3.78, 2.52, 39.7], [5.77, 11.98, 39.49], [1.8, 11.98, 39.49], [7.78, 9.4, 39.34], [3.78, 0.29, 38.82], [1.2, 1.77, 38.49], [6.37, 1.77, 38.48], [1.25, 10.78, 37.84], [6.33, 10.78, 37.84], [3.78, 9.28, 37.54], [7.78, 0.37, 36.97], [5.78, 8.94, 36.85], [1.79, 8.94, 36.85], [3.78, 11.51, 36.73], [7.78, 2.6, 36.16], [2.32, 1.1, 35.87], [5.23, 1.1, 35.86], [2.32, 10.09, 35.19], [5.23, 10.09, 35.19], [7.77, 11.59, 34.89], [3.78, 2.52, 34.32], [5.78, 11.93, 34.2], [1.78, 11.94, 34.2], [7.78, 9.36, 34.08], [3.78, 0.29, 33.51], [1.25, 1.79, 33.22], [6.33, 1.79, 33.21], [1.25, 10.78, 32.54], [6.33, 10.78, 32.54], [3.78, 9.28, 32.24], [7.78, 0.37, 31.67], [5.78, 8.94, 31.55], [1.79, 8.94, 31.55], [3.78, 11.51, 31.43], [7.78, 2.6, 30.86], [2.32, 1.1, 30.57], [5.23, 1.1, 30.57], [2.36, 10.16, 29.95], [5.2, 10.16, 29.95], [7.78, 11.61, 29.56], [3.78, 2.5, 29.05], [5.79, 11.92, 28.89], [1.78, 11.91, 28.89], [7.77, 9.37, 28.67], [3.78, 0.25, 28.22], [1.6, 1.96, 28.18], [5.98, 1.97, 28.18], [1.2, 10.71, 27.23], [6.35, 10.71, 27.22], [3.78, 9.3, 26.71], [7.78, 0.06, 25.97], [5.75, 8.62, 26.35], [1.79, 8.63, 26.35], [3.8, 11.59, 26.17], [7.78, 2.33, 26.19], [2.04, 0.77, 25.54], [5.57, 0.77, 25.54], [1.57, 5.11, 42.88], [5.99, 5.11, 42.87], [3.78, 3.39, 42.5], [7.78, 6.22, 42.2], [5.77, 3.24, 42.11], [1.8, 3.24, 42.11], [3.79, 5.66, 42.16], [7.78, 8.54, 41.88], [2.35, 7.17, 41.13], [5.22, 7.18, 41.13], [2.14, 4.03, 40.33], [5.41, 4.04, 40.33], [7.78, 5.6, 40.16], [3.78, 8.51, 39.7], [5.77, 5.99, 39.49], [1.8, 5.99, 39.49], [7.78, 3.41, 39.34], [3.78, 6.29, 38.82], [1.2, 7.76, 38.49], [6.37, 7.77, 38.48], [1.25, 4.79, 37.84], [6.33, 4.79, 37.84], [3.78, 3.29, 37.54], [7.78, 6.36, 36.97], [5.78, 2.94, 36.85], [1.79, 2.94, 36.85], [3.78, 5.52, 36.73], [7.78, 8.59, 36.16], [2.32, 7.09, 35.87], [5.23, 7.09, 35.86], [2.32, 4.1, 35.19], [5.23, 4.1, 35.19], [7.77, 5.59, 34.89], [3.78, 8.52, 34.32], [5.78, 5.94, 34.2], [1.78, 5.94, 34.2], [7.78, 3.37, 34.08], [3.78, 6.28, 33.51], [1.25, 7.78, 33.22], [6.33, 7.79, 33.21], [1.25, 4.79, 32.54], [6.33, 4.79, 32.54], [3.78, 3.29, 32.24], [7.78, 6.36, 31.67], [5.78, 2.94, 31.55], [1.79, 2.94, 31.55], [3.78, 5.52, 31.43], [7.78, 8.59, 30.86], [2.32, 7.09, 30.57], [5.23, 7.09, 30.57], [2.36, 4.16, 29.95], [5.19, 4.17, 29.96], [7.77, 5.61, 29.57], [3.78, 8.51, 29.03], [5.78, 5.92, 28.91], [1.78, 5.92, 28.9], [7.78, 3.37, 28.66], [3.78, 6.24, 28.24], [1.55, 7.94, 28.18], [6.0, 7.95, 28.18], [1.22, 4.72, 27.22], [6.36, 4.71, 27.24], [3.79, 3.32, 26.57], [7.78, 6.12, 26.07], [5.77, 2.6, 26.35], [1.81, 2.59, 26.35], [3.77, 5.63, 26.2], [7.77, 8.36, 26.17], [2.03, 6.81, 25.57], [5.55, 6.79, 25.58]], "relaxed_positions_A": [[2.0, 0.0, 7.52], [7.99, 1.99, 9.38], [7.99, 11.98, 10.6], [2.0, 2.0, 10.6], [2.0, 0.0, 11.82], [0.0, 2.0, 13.66], [2.0, 0.0, 16.76], [0.0, 2.0, 18.61], [-0.0, 11.97, 19.83], [2.0, 1.98, 19.81], [1.98, 0.01, 21.05], [7.98, 2.02, 22.81], [2.0, 4.0, 7.52], [7.99, 5.99, 9.38], [7.99, 3.99, 10.6], [2.0, 5.99, 10.6], [2.0, 3.99, 11.82], [0.0, 5.99, 13.66], [2.0, 3.99, 16.76], [0.0, 5.99, 18.61], [7.98, 4.0, 19.8], [1.99, 6.03, 19.82], [2.03, 3.98, 21.04], [7.96, 5.96, 22.89], [2.0, 7.99, 7.52], [7.99, 9.98, 9.38], [7.99, 7.99, 10.6], [2.0, 9.99, 10.6], [2.0, 7.99, 11.82], [0.0, 9.99, 13.66], [2.0, 7.99, 16.76], [0.0, 9.99, 18.61], [7.98, 8.0, 19.86], [2.0, 9.98, 19.83], [2.0, 7.98, 21.04], [0.0, 10.06, 22.97], [5.99, 0.0, 7.52], [3.99, 1.99, 9.38], [3.99, 11.98, 10.6], [5.99, 2.0, 10.6], [5.99, 0.0, 11.82], [3.99, 2.0, 13.66], [5.99, 0.0, 16.76], [3.99, 2.0, 18.61], [3.99, 11.97, 19.83], [5.99, 1.98, 19.81], [5.99, 0.01, 21.04], [3.98, 2.05, 22.85], [5.99, 4.0, 7.52], [3.99, 5.99, 9.38], [3.99, 3.99, 10.6], [5.99, 5.99, 10.6], [5.99, 3.99, 11.82], [3.99, 5.99, 13.66], [5.99, 3.99, 16.76], [3.99, 5.99, 18.61], [3.99, 4.0, 19.79], [5.99, 6.03, 19.82], [6.0, 3.98, 21.04], [3.97, 5.95, 22.8], [5.99, 7.99, 7.52], [3.99, 9.98, 9.38], [3.99, 7.99, 10.6], [5.99, 9.99, 10.6], [5.99, 7.99, 11.82], [3.99, 9.99, 13.66], [5.99, 7.99, 16.76], [3.99, 9.99, 18.61], [3.99, 8.0, 19.86], [5.99, 9.98, 19.83], [5.99, 7.98, 21.04], [4.0, 9.99, 23.0], [1.6, 11.07, 42.87], [6.02, 11.07, 42.87], [3.81, 9.35, 42.5], [7.8, 0.2, 42.2], [5.79, 9.21, 42.11], [1.82, 9.21, 42.11], [3.81, 11.63, 42.16], [7.8, 2.52, 41.88], [2.37, 1.16, 41.13], [5.24, 1.16, 41.13], [2.17, 10.0, 40.33], [5.43, 10.01, 40.33], [7.8, 11.57, 40.15], [3.8, 2.5, 39.7], [5.79, 11.96, 39.48], [1.82, 11.96, 39.49], [7.8, 9.37, 39.34], [3.81, 0.27, 38.82], [1.23, 1.75, 38.48], [6.39, 1.75, 38.48], [1.27, 10.75, 37.84], [6.35, 10.76, 37.84], [3.8, 9.25, 37.54], [7.81, 0.35, 36.97], [5.8, 8.91, 36.85], [1.81, 8.91, 36.85], [3.8, 11.49, 36.73], [7.8, 2.57, 36.16], [2.34, 1.07, 35.86], [5.25, 1.08, 35.86], [2.34, 10.06, 35.18], [5.25, 10.07, 35.19], [7.8, 11.56, 34.89], [3.8, 2.5, 34.32], [5.8, 11.91, 34.2], [1.81, 11.91, 34.2], [7.81, 9.34, 34.08], [3.8, 0.27, 33.51], [1.27, 1.77, 33.21], [6.35, 1.77, 33.21], [1.27, 10.75, 32.54], [6.35, 10.76, 32.54], [3.8, 9.25, 32.24], [7.81, 0.35, 31.67], [5.8, 8.91, 31.55], [1.81, 8.91, 31.55], [3.8, 11.49, 31.43], [7.8, 2.57, 30.86], [2.34, 1.07, 30.56], [5.25, 1.08, 30.56], [2.37, 10.09, 29.9], [5.24, 10.1, 29.9], [7.8, 11.59, 29.55], [3.81, 2.47, 29.06], [5.81, 11.89, 28.91], [1.8, 11.89, 28.9], [7.8, 9.36, 28.73], [3.81, 0.25, 28.23], [1.55, 1.91, 28.15], [6.06, 1.91, 28.15], [1.25, 10.69, 27.23], [6.35, 10.69, 27.22], [3.8, 9.29, 26.7], [7.8, 0.12, 26.09], [5.81, 8.65, 26.33], [1.8, 8.66, 26.33], [3.82, 11.6, 26.21], [7.81, 2.39, 26.07], [2.05, 0.78, 25.52], [5.59, 0.78, 25.52], [1.6, 5.08, 42.87], [6.02, 5.08, 42.87], [3.81, 3.36, 42.5], [7.8, 6.19, 42.2], [5.79, 3.22, 42.11], [1.82, 3.22, 42.11], [3.81, 5.64, 42.16], [7.8, 8.51, 41.88], [2.37, 7.15, 41.13], [5.24, 7.15, 41.13], [2.17, 4.01, 40.33], [5.43, 4.02, 40.33], [7.8, 5.58, 40.15], [3.8, 8.49, 39.7], [5.79, 5.97, 39.48], [1.82, 5.96, 39.49], [7.8, 3.38, 39.34], [3.81, 6.26, 38.82], [1.23, 7.74, 38.48], [6.39, 7.74, 38.48], [1.27, 4.76, 37.84], [6.35, 4.76, 37.84], [3.8, 3.26, 37.54], [7.81, 6.34, 36.97], [5.8, 2.92, 36.85], [1.81, 2.92, 36.85], [3.8, 5.49, 36.73], [7.8, 8.56, 36.16], [2.34, 7.07, 35.86], [5.25, 7.07, 35.86], [2.34, 4.07, 35.18], [5.25, 4.07, 35.19], [7.8, 5.57, 34.89], [3.8, 8.49, 34.32], [5.8, 5.92, 34.2], [1.81, 5.92, 34.2], [7.81, 3.34, 34.08], [3.8, 6.26, 33.51], [1.27, 7.76, 33.21], [6.35, 7.76, 33.21], [1.27, 4.76, 32.54], [6.35, 4.76, 32.54], [3.8, 3.26, 32.24], [7.81, 6.34, 31.67], [5.8, 2.92, 31.55], [1.81, 2.92, 31.55], [3.8, 5.49, 31.43], [7.8, 8.56, 30.86], [2.34, 7.07, 30.56], [5.25, 7.07, 30.56], [2.39, 4.12, 29.92], [5.22, 4.12, 29.92], [7.8, 5.56, 29.56], [3.81, 8.48, 29.04], [5.81, 5.87, 28.93], [1.8, 5.88, 28.92], [7.81, 3.35, 28.71], [3.8, 6.27, 28.25], [1.4, 7.82, 28.08], [6.2, 7.83, 28.09], [1.27, 4.69, 27.23], [6.35, 4.69, 27.23], [3.81, 3.32, 26.56], [7.8, 6.25, 26.28], [5.81, 2.64, 26.35], [1.82, 2.63, 26.35], [3.8, 5.64, 26.22], [7.8, 8.49, 25.92], [2.06, 6.83, 25.54], [5.56, 6.81, 25.55]], "largest_force_eV_per_A": 0.02}, "notes_on_the_results": {"warnings": ["In the slab of YScO₃, the elements' potentials have shifted from the bulk's by amounts that differ by 0.30 eV, and their mean places its edges.", "The comparison with measurements had no search of the whole zone, and took every spin–orbit shift from r²SCAN, so it doesn't test how the edges of BiOI are found here."]}, "run_times": ["structure search with the learned potential PET-MAD and D3 (212 atoms): 323 s on 16 vCPUs (Intel Xeon).", "r²SCAN+rVV10 potentials and edges of a bulk crystal in our DFT code, 2 runs (6 to 20 atoms): 7 to 13 s each on 16 vCPUs (AMD EPYC).", "HSE06 band edges of a bulk crystal in our DFT code (6 atoms): 9 s on 16 vCPUs (Intel Xeon).", "HSE06 band edges of a bulk crystal in our DFT code (20 atoms): 14 s on 60 vCPUs (AMD EPYC).", "r²SCAN+rVV10 relaxation of a slab in our DFT code, 3 runs (72 to 212 atoms): 41 to 997 s each on 16 vCPUs (AMD EPYC, Intel Xeon).", "r²SCAN+rVV10 single point of a slab in our DFT code, 3 runs (72 to 212 atoms): 24 to 392 s each on 16 vCPUs (AMD EPYC).", "HSE06 band edges of BiOI, at listed points and over the zone, in our DFT code (6 atoms): 17 s on 16 vCPUs (Intel Xeon).", "HSE06 band edges of BiOI over the zone, without and with spin–orbit coupling, each started from r²SCAN, in our DFT code (6 atoms): 41 s on 16 vCPUs (Intel Xeon).", "HSE06 band edges of YScO₃, at listed points and over the zone, in our DFT code (20 atoms): 14 s on 16 vCPUs (AMD EPYC)."]}